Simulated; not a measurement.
{"formula": "SiTe2", "space_group": "P2_1/c", "property": "band gap", "method": {"name": "HSE06, without phonons or spin–orbit coupling, but for the values that name the coupling", "program": "dft", "known_error": "In our tests on 150 semiconductors to which it gave 1 to 4 eV, HSE06 missed the measured gap by 0.3 eV on average, and was up to about 1 eV too narrow in ionic ones."}, "notes": ["The change that spin–orbit coupling makes to the gap is from HSE06 made self-consistent with it.", "HSE06's band edges weren't searched for again with the coupling, so its gap with that may really be narrower.", "In our tests on 16 gaps under 4 eV, HSE06 with the coupling was 0.2 eV narrower than measured on average, and it can be 1 eV narrower in an ionic crystal."], "caution": "The crystal's structure or ground state is in some doubt; see the notes after the results.", "values": {"band_gap_eV": 1.4, "gap_type": "direct", "valence_top_at": "Γ", "conduction_bottom_at": "Γ", "least_direct_gap_eV": 1.4, "band_gap_with_spin_orbit_eV": 1.24, "least_direct_gap_with_spin_orbit_eV": 1.24}, "structure": {"cell": {"a": 8.576, "b": 8.872, "c": 15.985, "beta": 104.44}, "sites": [["Si", "4e", 0.0563, 0.1333, 0.3363], ["Si", "4e", 0.2053, 0.129, 0.667], ["Si", "4e", 0.3629, 0.1306, 1.0004], ["Te", "4e", 0.0682, 0.127, 0.9227], ["Te", "4e", 0.0878, 0.6172, 0.9139], ["Te", "4e", 0.2333, 0.6175, 0.2489], ["Te", "4e", 0.2736, 0.1314, 0.2542], ["Te", "4e", 0.4179, 0.1221, 0.5811], ["Te", "4e", 0.4318, 0.6081, 0.5896]], "relaxed_in": "r²SCAN+rVV10", "starting_structure": "a guess, made by putting other elements into another crystal's structure, and relaxing or resizing it with learned potentials"}, "ground_state": {"method": "r²SCAN+rVV10", "program": "dft", "energy_above_hull_meV_per_atom": 0, "band_gap_eV": 1.03, "band_gap_with_spin_orbit_eV": 0.89, "magnetic_order": "none"}, "notes_on_the_results": {"notes": ["The remaining notes are on the crystal's structure and ground state.", "The ground state's band edges weren't searched for again with spin–orbit coupling, so its gap with that may be too wide."]}, "run_times": {"this_property": ["HSE06 single point with band energies (36 atoms, 4 k-points, bands at 6 k-points): 45 s on 32 vCPUs (AMD EPYC).", "HSE06 single point (36 atoms, 4 k-points): 40 s on 32 vCPUs (Intel Xeon).", "HSE06+SOC single point (36 atoms, 4 k-points): 1.8 min on 32 vCPUs (AMD EPYC).", "Together these used 1.7 vCPU-hours."]}}